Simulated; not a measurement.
{"formula": "Sr4Bi2O9", "space_group": "P2_1/c", "property": "band gap", "method": {"name": "HSE06, without phonons or spin–orbit coupling, but for the values that name the coupling", "program": "dft", "known_error": "In our tests on 150 semiconductors to which it gave 1 to 4 eV, HSE06 missed the measured gap by 0.3 eV on average, and was up to about 1 eV too narrow in ionic ones."}, "notes": ["The change that spin–orbit coupling makes to the gap is from HSE06 made self-consistent with it."], "values": {"band_gap_eV": 2.36, "gap_type": "direct", "valence_top_at": "Γ", "conduction_bottom_at": "Γ", "least_direct_gap_eV": 2.36, "band_gap_with_spin_orbit_eV": 2.39, "least_direct_gap_with_spin_orbit_eV": 2.39}, "structure": {"cell": {"a": 8.45, "b": 6.124, "c": 19.716, "beta": 114.96}, "sites": [["Sr", "4e", 0.0718, 0.0525, 0.8293], ["Sr", "4e", 0.1592, 0.001, 0.6673], ["Sr", "4e", 0.2499, 0.5528, 0.0097], ["Sr", "4e", 0.4177, 0.0477, 0.1667], ["Bi", "2a", 0, 0, 0], ["Bi", "2b", 0.5, 0, 0], ["Bi", "4e", 0.3303, 0.5069, 0.8376], ["O", "4e", 0.0912, 0.2107, 0.5548], ["O", "4e", 0.143, 0.6637, 0.5986], ["O", "4e", 0.1518, 0.0513, 0.3792], ["O", "4e", 0.194, 0.1896, 0.2462], ["O", "4e", 0.2166, 0.7133, 0.2788], ["O", "4e", 0.2256, 0.5388, 0.4666], ["O", "4e", 0.4623, 0.0336, 0.6907], ["O", "4e", 0.4697, 0.2046, 0.9065], ["O", "4e", 0.4967, 0.7176, 0.9353]], "relaxed_in": "r²SCAN", "starting_structure": "a guess, made by putting other elements into another crystal's structure, and relaxing or resizing it with learned potentials"}, "ground_state": {"method": "r²SCAN", "program": "dft", "energy_above_hull_meV_per_atom": 0, "band_gap_eV": 1.49, "band_gap_with_spin_orbit_eV": 1.52, "magnetic_order": "none"}, "run_times": {"this_property": ["HSE06 single point with band energies, 2 runs (60 atoms): 57 s (6 k-points, bands at 1 k-point) and 1.8 min (8 k-points, bands at 6 k-points) on 32 vCPUs (AMD EPYC).", "HSE06+SOC single point with band energies (60 atoms, 6 k-points, bands at 1 k-point): 6.9 min on 32 vCPUs (AMD EPYC).", "Together these used 5.1 vCPU-hours."]}}